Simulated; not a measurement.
{"formula": "La2AgBiS5", "space_group": "Pnma", "property": "Bader charges", "method": {"name": "r²SCAN, with Bader's analysis of the density", "program": "our DFT code", "known_error": "In our tests on over 100 crystals, our DFT code's and VASP's mean charges of an element differed by 0.01 e in the median, and by about 0.3 e at most, in perchlorates, where our DFT code's match a calculation with all the electrons."}, "notes": ["Sites are numbered by element in the order of the structure's list, and are given only where an element's atoms differ by 0.05 e or more.", "A Bader charge is not an oxidation state: in a salt it's usually smaller, and in an alloy it also counts how the atoms share the space.", "Our own script averages the atoms' charges, and gives any maximum of the density on a bond between two like atoms of a non-metal or metalloid to those atoms.", "The values leave out spin–orbit coupling.", "The remaining notes are on the crystal's structure and ground state.", "r²SCAN puts Cu's and Ag's filled d levels too high, so such a compound's gap is typically 0.6 to 1.1 eV too narrow, and can close.", "With spin–orbit coupling a gap in r²SCAN is usually too narrow, so it needn't be nearer the real one than the gap without."], "caution": "The crystal's structure or ground state is in some doubt; see the notes after the results.", "structure": {"cell": {"a": 12.074, "b": 4.033, "c": 17.684}, "sites": [["Ag", "4c", 0.1057, 0.25, 0.0061], ["La", "4c", 0.1217, 0.25, 0.405], ["La", "4c", 0.4583, 0.25, 0.3182], ["Bi", "4c", 0.2022, 0.25, 0.6375], ["S", "4c", 0.2, 0.25, 0.8817], ["S", "4c", 0.2416, 0.25, 0.2318], ["S", "4c", 0.3903, 0.25, 0.0299], ["S", "4c", 0.4214, 0.25, 0.5928], ["S", "4c", 0.49, 0.25, 0.8021]], "relaxed_in": "r²SCAN", "starting_structure": "a guess, made by putting other elements into another crystal's structure, and relaxing or resizing it with learned potentials"}, "values": {"mean_charges_e": {"Ag": 0.37, "La": 1.94, "Bi": 1.37, "S": -1.12}, "charges_of_unlike_sites_e": {"S1": -1.16, "S2": -1.02, "S3": -1.18, "S4": -1.03, "S5": -1.22}, "mean_basin_volumes_Å3": {"Ag": 20.2, "La": 21.0, "Bi": 21.5, "S": 26.3}}, "ground_state": {"method": "r²SCAN", "program": "our DFT code", "energy_above_hull_meV_per_atom": 0, "magnetic_order": "none"}, "notes_on_the_results": {"notes": ["The remaining notes are on the crystal's structure and ground state.", "The ground state's band edges weren't searched for again with spin–orbit coupling, so its gap with that may be too wide."]}, "run_times": {"this_property": ["Our DFT code, r²SCAN single point with Bader charges (36 atoms, 60 k-points): 32 s on 16 vCPUs (AMD EPYC)."]}}